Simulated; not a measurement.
{"property": "segregation of a dopant, solute or vacancy to a planar fault", "host": "ZrN", "host_structure": "rock-salt", "fault": "coherent twin boundary through the cations on (1 1 1)", "guest": "Si on a site of N", "series": ["Guests on sites of N at the coherent twin boundary through the cations on (1 1 1) in rock-salt ZrN"], "definition": "A segregation energy is that of the cell with the guest at a site, less that with it at the reference, 9.3 Å from the fault's middle. A negative one means that the fault binds the guest. The crystal is mirrored across the boundary.", "method": "r²SCAN in our DFT code, with plane waves and PAW, in a fixed periodic cell of 252 sites, in which the faults lie 19 Å apart and the guest 9.7 Å from its images. The learned potential PET-MAD, which knows no charge, relaxed 12 starts, with the guest or its neighbours pushed off each site. r²SCAN relaxed every atom, from each ideal site, keeping each start's symmetry. The plane waves faded out smoothly about a cutoff of 510 eV, with Gaussian smearing of 0.2 eV, and energies are taken to zero width. It was relaxed on 3×3×1 k-points, and its energy is on 8×8×2. Our DFT code's search for lower electronic states ran on each final structure, on the coarser mesh, and included magnetic ones. PBEsol and RPBE repeated the main sites as single points on r²SCAN's structures, at 480 and 480 eV. The structures were scaled by 0.993 for PBEsol and 1.007 for RPBE, which brings the pure host to that functional's own volume. As one of a random few per cent, r²SCAN's single points were repeated in VASP 6.6.1, at 520 eV and from our DFT code's moments, on the coarser mesh and with our DFT code's change to the finer one added. There is no spin–orbit coupling, and no vibration or temperature. Neighbours are listed out to 2.80 Å, or to 1.22 times the nearest one's distance if that is more.", "known_errors": "These segregation energies haven't been checked against measurements. Wider or longer cells, or denser k-meshes, moved the energies of ten substitutional solutes in nonmagnetic elemental metals by 0.005 eV (5%) on average, and at most by 0.02. Larger cells weren't tried in compounds. A search with three times the starts and no symmetry changed one of 13 cases drawn at random, none of them an interstitial, by over 0.01 eV. That was Ni in TiN, by 0.06, which can leave its site in several directions. A metal's expansion is an estimate, corrected by the finer mesh's stress and a guessed stiffness, and can differ by 0.05 Å from its relaxed structure's.", "doubts": ["Some of these results are doubtful; see the notes after them."], "segregation_energy_on_the_site_nearest_the_fault's_middle_eV": {"r2SCAN": -0.424, "PBEsol": -0.418, "RPBE": -0.41, "r2SCAN in VASP": -0.422}, "agreement": "The methods agree on the sign. They span 0.014, or 3% of their mean size.", "sites": [{"height_ang": -1.4, "segregation_energy_eV": {"r2SCAN": -0.424, "PBEsol": -0.418, "RPBE": -0.41, "r2SCAN in VASP": -0.422}, "r2SCAN": {"without_the_guest": {"neighbours_ang": "3 Zr at 2.266, 3 Zr at 2.339", "bader_charge_e": -1.92}, "neighbours_ang": "3 Zr at 2.444, 3 Zr at 2.457, 1 N at 2.744", "move_off_the_site_ang": 0.16, "bader_charge_e": -1.68, "segregation_on_the_coarser_mesh_eV": -0.45}}, {"height_ang": -3.99, "segregation_energy_eV": {"r2SCAN": -0.023, "PBEsol": -0.043, "RPBE": -0.035, "r2SCAN in VASP": -0.023}, "r2SCAN": {"without_the_guest": {"neighbours_ang": "3 Zr at 2.285, 3 Zr at 2.311", "bader_charge_e": -1.97}, "neighbours_ang": "6 Zr at 2.443", "move_off_the_site_ang": 0.03, "bader_charge_e": -1.71, "segregation_on_the_coarser_mesh_eV": -0.019}}, {"height_ang": -6.66, "segregation_energy_eV": {"r2SCAN": -0.052}, "r2SCAN": {"without_the_guest": {"neighbours_ang": "6 Zr at 2.288", "bader_charge_e": -1.98}, "neighbours_ang": "6 Zr at 2.435", "move_off_the_site_ang": 0.01, "bader_charge_e": -1.74, "segregation_on_the_coarser_mesh_eV": -0.081}}, {"height_ang": -9.3, "role": "the reference", "stands_at_eV": 0.0, "r2SCAN": {"without_the_guest": {"neighbours_ang": "6 Zr at 2.297", "bader_charge_e": -1.98}, "neighbours_ang": "6 Zr at 2.437", "move_off_the_site_ang": 0.0, "bader_charge_e": -1.73}}], "change_in_the_fault's_energy_for_each_percent_of_those_sites_mJ_per_m2": {"about": "It's an estimate for dilute guests spread at random, with no segregation. One part sums the energies on the 4 atomic planes of N nearest the fault, and is uncertain by about 3.7, from the reference alone. The other is from the fault's own stress, as each per cent changes the lattice by +0.191%, taken as alike along all axes.", "r2SCAN": -5.6, "its_parts": {"from_the_sites": -15.8, "from_the_lattice": 10.2}}, "relaxation_volume_at_the_reference_from_the_cell's_pressure_r2SCAN_ang3": 13.8, "clean_fault_r2SCAN": {"energy_mJ_per_m2": 43.8, "expansion_along_the_normal_ang": 0.08, "volume_for_each_site_ang3": 12.1}, "perfect_crystal_r2SCAN": {"space_group": "Fm-3m (225)", "unstrained_cell_to_which_the_indices_refer": {"a_ang": 4.586, "b_ang": 4.586, "c_ang": 4.586, "alpha": 90.0, "beta": 90.0, "gamma": 90.0}, "bulk_modulus_at_fixed_shape_and_sites_GPa": 262}, "structures_r2SCAN": {"about": "The atoms are those nearest the guest, in Å from it, with z along the fault's normal.", "cell_ang": [[9.729, 0.0, 0.0], [-4.864, 8.425, 0.0], [0.0, 0.0, 37.212]], "at_a_height_of_-1.4_ang": ["Si 0.000 0.000 0.000", "Zr 1.783 1.030 1.316", "Zr 0.000 -2.059 1.316", "Zr -1.783 1.030 1.316", "Zr 1.683 -0.972 -1.504", "Zr 0.000 1.943 -1.504", "Zr -1.683 -0.972 -1.504", "N 0.000 0.000 2.744", "N 1.650 2.851 -0.150", "N -1.644 -2.855 -0.150", "N 3.294 0.003 -0.150", "N 1.644 -2.855 -0.150", "N -3.294 0.003 -0.150", "N -1.650 2.851 -0.150", "N 1.647 0.951 -2.803", "N 0.000 -1.902 -2.803", "N -1.647 0.951 -2.803", "Zr 3.252 -1.877 1.255", "Zr 0.000 3.755 1.255", "Zr -3.252 -1.877 1.255", "Zr 3.238 1.870 -1.449", "Zr 0.000 -3.739 -1.449", "Zr -3.238 1.870 -1.449", "Zr 0.000 0.000 -4.110", "N 1.612 2.844 2.685", "N -1.657 -2.818 2.685", "N 3.269 -0.026 2.685", "N 1.657 -2.818 2.685", "N -3.269 -0.026 2.685", "N -1.612 2.844 2.685"], "at_the_reference": ["Si 0.000 0.000 0.000", "Zr 1.714 0.990 1.421", "Zr 0.000 -1.980 1.421", "Zr 1.714 -0.990 -1.421", "Zr -1.714 0.990 1.421", "Zr 0.000 1.980 -1.421", "Zr -1.714 -0.990 -1.421", "N 1.646 2.851 0.000", "N -1.646 -2.851 0.000", "N 3.292 0.000 0.000", "N 1.646 -2.851 0.000", "N -3.292 0.000 0.000", "N -1.646 2.851 0.000", "N 1.644 0.949 -2.705", "N 1.644 -0.949 2.705", "N 0.000 -1.898 -2.705", "N 0.000 1.898 2.705", "N -1.644 0.949 -2.705", "N -1.644 -0.949 2.705", "Zr 3.235 1.868 -1.337", "Zr 0.000 -3.736 -1.337", "Zr -3.235 1.868 -1.337", "Zr 3.235 -1.868 1.337", "Zr 0.000 3.736 1.337", "Zr -3.235 -1.868 1.337", "Zr 0.000 0.000 3.977", "Zr 0.000 0.000 -3.977"]}, "notes_on_the_results": {"doubts": ["The two farthest sites differ by 0.052 eV, or 12% of the largest energy near the fault, so the reference is that uncertain."]}, "run_times": ["r²SCAN relaxation of the perfect crystal, in our DFT code (2 atoms): 22 s on 8 vCPUs (AMD EPYC).", "a search of a boundary's structures on the learned potential PET-MAD (28 atoms): 44 s on 16 vCPUs (Intel Xeon).", "r²SCAN relaxation of a fault, with single points of it and of the perfect crystal, in our DFT code (28 atoms): 509 s on 16 vCPUs (AMD EPYC).", "a search of a guest's sites and forms on the learned potential PET-MAD (252 atoms): 127 s on 16 vCPUs (AMD EPYC).", "r²SCAN runs of the wide cell without a guest, in our DFT code, 2 runs (252 atoms): 268 to 936 s each on 16 vCPUs (AMD EPYC, Intel Xeon).", "r²SCAN relaxation and single point of a guest at one site, in our DFT code, 4 runs (252 atoms): 849 to 2,201 s each on 32 vCPUs (AMD EPYC).", "PBEsol search for the perfect crystal's volume, in our DFT code (2 atoms): 23 s on 8 vCPUs (Intel Xeon).", "PBEsol single points on r²SCAN's structures, in our DFT code (252 atoms): 2,595 s on 16 vCPUs (Intel Xeon).", "PBEsol single points on r²SCAN's structures, in our DFT code, 2 runs (252 atoms): 47 to 48 s each on one H100.", "RPBE search for the perfect crystal's volume, in our DFT code (2 atoms): 23 s on 8 vCPUs (Intel Xeon).", "RPBE single points on r²SCAN's structures, in our DFT code, 3 runs (252 atoms): 1,407 to 5,914 s each on 16 vCPUs (Intel Xeon)."]}